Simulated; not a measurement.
{"series": "The (11-20) films of Al3Ir (space group P6_3/mmc)", "what_changes": "the thickness", "about": "These values are gathered from the members' own records, and the series may have further members that aren't given here. A pair of members is compared in the methods that have both. The methods disagree on it if two put it in opposite orders, each by more than any stated margin, and it's otherwise too close to tell if one is within that margin. Signs are counted likewise. A percentage is null where the mean size is within the margin. Agreement between methods doesn't show that they're right.", "quantities": [{"quantity": "the ballistic conductance per area along [1-100], in 1/(fΩ m²)", "methods_and_checks": ["Plane-wave DFT in VASP, for perfect, free-standing cuts through the crystal, relaxed in r²SCAN in their shortest repeat, and scaled to each other method's lattice. PBEsol+SOC has spin–orbit coupling. Sizes are nominal. The ballistic conductance counts the open channels at 300 K, and isn't a resistivity. It hasn't been checked against measurements."], "members": [{"member": "0.21 nm, of Al6Ir2", "note": "An atom moved by 0.7 Å from the ideal cut, so this has partly rebuilt itself, and may no longer have the named faces or the crystal's packing.", "r²SCAN": 0.929, "PBEsol": 0.978, "RPBE": 0.898, "PBEsol+SOC": 0.91}, {"member": "0.43 nm, of Al12Ir4", "r²SCAN": 0.506, "PBEsol": 0.498, "RPBE": 0.471, "PBEsol+SOC": 0.432}, {"member": "0.64 nm, of Al18Ir6", "r²SCAN": 0.563, "PBEsol": 0.572, "RPBE": 0.562, "PBEsol+SOC": 0.522}, {"member": "0.85 nm, of Al24Ir8", "r²SCAN": 0.466, "PBEsol": 0.43, "RPBE": 0.397, "PBEsol+SOC": 0.414}, {"member": "1.07 nm, of Al30Ir10", "r²SCAN": 0.437, "PBEsol": 0.451, "RPBE": 0.431, "PBEsol+SOC": 0.334}, {"member": "1.49 nm, of Al42Ir14", "r²SCAN": 0.346, "PBEsol": 0.356, "RPBE": 0.353, "PBEsol+SOC": 0.308}], "agreement": {"margin": 0.007, "all methods": {"on_each_member's_sign": {"agree": 6, "disagree": 0}, "on_each_pair's_order": {"agree": 14, "disagree": 1}}, "PBEsol against r²SCAN": {"on_each_member's_sign": {"agree": 6, "disagree": 0}, "on_each_pair's_order": {"agree": 14, "disagree": 1}, "mean_difference": 0.00633, "mean_absolute_difference_as_percent_of_the_mean_size": 3.9, "mean_absolute_difference_in_changes_between_members_as_percent_of_their_mean_size": 14.8}, "RPBE against r²SCAN": {"on_each_member's_sign": {"agree": 6, "disagree": 0}, "on_each_pair's_order": {"agree": 14, "disagree": 1}, "mean_difference": -0.0225, "mean_absolute_difference_as_percent_of_the_mean_size": 4.6, "mean_absolute_difference_in_changes_between_members_as_percent_of_their_mean_size": 15.2}, "PBEsol+SOC against r²SCAN": {"on_each_member's_sign": {"agree": 6, "disagree": 0}, "on_each_pair's_order": {"agree": 15, "disagree": 0}, "mean_difference": -0.0545, "mean_absolute_difference_as_percent_of_the_mean_size": 10.1, "mean_absolute_difference_in_changes_between_members_as_percent_of_their_mean_size": 16.2}}}, {"quantity": "the ballistic conductance per area along [0001], in 1/(fΩ m²)", "methods_and_checks": ["Plane-wave DFT in VASP, for perfect, free-standing cuts through the crystal, relaxed in r²SCAN in their shortest repeat, and scaled to each other method's lattice. PBEsol+SOC has spin–orbit coupling. Sizes are nominal. The ballistic conductance counts the open channels at 300 K, and isn't a resistivity. It hasn't been checked against measurements."], "members": [{"member": "0.21 nm, of Al6Ir2", "note": "An atom moved by 0.7 Å from the ideal cut, so this has partly rebuilt itself, and may no longer have the named faces or the crystal's packing.", "r²SCAN": 0.786, "PBEsol": 0.886, "RPBE": 0.861, "PBEsol+SOC": 0.778}, {"member": "0.43 nm, of Al12Ir4", "r²SCAN": 0.56, "PBEsol": 0.554, "RPBE": 0.513, "PBEsol+SOC": 0.5}, {"member": "0.64 nm, of Al18Ir6", "r²SCAN": 0.409, "PBEsol": 0.439, "RPBE": 0.427, "PBEsol+SOC": 0.39}, {"member": "0.85 nm, of Al24Ir8", "r²SCAN": 0.265, "PBEsol": 0.285, "RPBE": 0.281, "PBEsol+SOC": 0.257}, {"member": "1.07 nm, of Al30Ir10", "r²SCAN": 0.247, "PBEsol": 0.26, "RPBE": 0.247, "PBEsol+SOC": 0.25}, {"member": "1.49 nm, of Al42Ir14", "r²SCAN": 0.204, "PBEsol": 0.219, "RPBE": 0.207, "PBEsol+SOC": 0.199}], "agreement": {"margin": 0.01, "all methods": {"on_each_member's_sign": {"agree": 6, "disagree": 0}, "on_each_pair's_order": {"agree": 14, "disagree": 0, "too_close_to_tell": 1}}, "PBEsol against r²SCAN": {"on_each_member's_sign": {"agree": 6, "disagree": 0}, "on_each_pair's_order": {"agree": 15, "disagree": 0}, "mean_difference": 0.0287, "mean_absolute_difference_as_percent_of_the_mean_size": 7.4, "mean_absolute_difference_in_changes_between_members_as_percent_of_their_mean_size": 14.7}, "RPBE against r²SCAN": {"on_each_member's_sign": {"agree": 6, "disagree": 0}, "on_each_pair's_order": {"agree": 15, "disagree": 0}, "mean_difference": 0.0108, "mean_absolute_difference_as_percent_of_the_mean_size": 6.4, "mean_absolute_difference_in_changes_between_members_as_percent_of_their_mean_size": 17.0}, "PBEsol+SOC against r²SCAN": {"on_each_member's_sign": {"agree": 6, "disagree": 0}, "on_each_pair's_order": {"agree": 14, "disagree": 0, "too_close_to_tell": 1}, "mean_difference": -0.0162, "mean_absolute_difference_as_percent_of_the_mean_size": 4.2, "mean_absolute_difference_in_changes_between_members_as_percent_of_their_mean_size": 8.9}}}, {"quantity": "the excess energy over the bulk and any surplus element, for the nominal surface, as a mean of both faces, in J/m²", "methods_and_checks": ["Plane-wave DFT in VASP, for perfect, free-standing cuts through the crystal, relaxed in r²SCAN in their shortest repeat, and scaled to each other method's lattice. PBEsol+SOC has spin–orbit coupling. Sizes are nominal. The ballistic conductance counts the open channels at 300 K, and isn't a resistivity. It hasn't been checked against measurements."], "members": [{"member": "0.21 nm, of Al6Ir2", "note": "An atom moved by 0.7 Å from the ideal cut, so this has partly rebuilt itself, and may no longer have the named faces or the crystal's packing.", "r²SCAN": 1.6, "PBEsol": 1.63, "RPBE": 1.32}, {"member": "0.43 nm, of Al12Ir4", "r²SCAN": 1.53, "PBEsol": 1.54, "RPBE": 1.25}, {"member": "0.64 nm, of Al18Ir6", "r²SCAN": 1.48, "PBEsol": 1.49, "RPBE": 1.19}, {"member": "0.85 nm, of Al24Ir8", "r²SCAN": 1.42, "PBEsol": 1.44, "RPBE": 1.14}, {"member": "1.07 nm, of Al30Ir10", "r²SCAN": 1.38, "PBEsol": 1.41, "RPBE": 1.11}, {"member": "1.49 nm, of Al42Ir14", "r²SCAN": 1.33, "PBEsol": 1.38, "RPBE": 1.08}], "agreement": {"margin": 0.03, "all methods": {"on_each_member's_sign": {"agree": 6, "disagree": 0}, "on_each_pair's_order": {"agree": 13, "disagree": 0, "too_close_to_tell": 2}}, "PBEsol against r²SCAN": {"on_each_member's_sign": {"agree": 6, "disagree": 0}, "on_each_pair's_order": {"agree": 13, "disagree": 0, "too_close_to_tell": 2}, "mean_difference": 0.025, "mean_absolute_difference_as_percent_of_the_mean_size": 1.7, "mean_absolute_difference_in_changes_between_members_as_percent_of_their_mean_size": 14.5}, "RPBE against r²SCAN": {"on_each_member's_sign": {"agree": 6, "disagree": 0}, "on_each_pair's_order": {"agree": 13, "disagree": 0, "too_close_to_tell": 2}, "mean_difference": -0.275, "mean_absolute_difference_as_percent_of_the_mean_size": 18.9, "mean_absolute_difference_in_changes_between_members_as_percent_of_their_mean_size": 12.4}}}]}